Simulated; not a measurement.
{"property": "binding of a point defect to a dislocation", "host": "Ru", "host_structure": "hcp", "dislocation": "basal ⟨a⟩ edge dislocation", "burgers_vector": "1/3⟨11-20⟩, 2.69 Å long", "line": "⟨1-100⟩", "glide_plane": "(0001)", "defect": "Sn in place of Ru", "series": ["Substitutes for Ru, and its vacancy, at the basal ⟨a⟩ edge dislocation in Ru, by defect", "Sn in place of Ru at the dislocations of Ru, by dislocation", "Substitutional Sn at the basal ⟨a⟩ edge dislocation in hcp elements, by host"], "definition": "The defect's energy in the perfect crystal less that at its best place found at the core, each over the same cell without it, so that a positive value means attraction. The defect is defined by the atoms added and removed, and may take any shape.", "cell": "A periodic cell of 744 atoms, 9.3 Å long along the line, has two straight dislocations of opposite sign. Each lies 23 Å from the nearest other, and the cell was strained to cancel its mean normal stresses across the line, which leaves shear stresses of up to 1.7 GPa. Like dislocations repeat every 42 Å on a glide plane, which makes a split or spread core narrower than a lone one. One dislocation takes the defect.", "method": "Plane-wave PAW DFT in our DFT code, at 0 K, with no vibrations or spin–orbit coupling. Every run has a cutoff of 330 eV (the middle of its fade, and below the program's default for many elements), with our DFT code's larger frozen core for Ru, and Gaussian smearing of 0.25 eV. PBEsol relaxed the structures, at its own lattice. The values in r²SCAN and RPBE are single points on those, scaled to each one's own volume. Each supercell's energy follows our DFT code's search for lower electronic states, magnetic ones included. The reference is a perfect supercell of 256 atoms with the same length along the line. Forces are under 0.02 eV/Å, with the atoms over 11 Å across the line from the defect held, on a 1×1×2 k-mesh that is shifted by a quarter step. Half-shifted meshes of 2×2×6 and 3×3×7 in the two cells, run from the same moments with no new search, change PBEsol's binding by +0.00 eV, which is added to each method's value. They also decide between places within 0.08 eV.", "search": "At the core the learned potential PET-MAD made 47 relaxations, from unlike sites and from random leaps. DFT relaxed 6 structures: the lowest of those and some sites picked for their strain or bonding. The perfect crystal was searched likewise, with 1 in DFT.", "known_errors": "This kind of calculation narrowly missed its check against measurements. r²SCAN gave 9 of 13 bindings within a factor of 1.5 (median error 18%), while H in Al, N in Fe, O in Ta and Ag in Al were 36 to 70% too weak. Differences between like cases had 13 of 16 signs right, but a median error of 53%, where 50% was allowed. That covers only the hosts Al, Fe, Ni, Cu, Ag, Ta and W. In a test with embedded-atom potentials, this cell bound a vacancy 35% more strongly in Mg and 9% more strongly in Zr than a cell over twice as wide. In 5 DFT repeats, a line at least half as long again changed the binding by 0.015 eV (3%) on average. In 11 random cases, a search twice as wide and from another seed changed none by over 0.03 eV (3%). On nine bindings in Al, Cu, Mo and W, eight of them in smaller cells, r²SCAN in VASP differed by 0.012 eV (2%) on average, and by at most 0.035 eV (9%). On 27 in Al, Nb and Ta it differed by 0.029 eV (4%) on average, and most for Fe, whose moments differed too: by 0.12 eV (14%) in Ta, and by 0.23 eV in Nb, where our DFT code found no binding. In 58 tests of r²SCAN, PBEsol and RPBE on small cells, these settings gave forces within 0.5% of those at 600 eV with the default cores.", "binding_energy_eV": {"PBEsol": 2.02, "r²SCAN": 2.05, "RPBE": 1.93}, "agreement": "All find attraction. They span 0.12 eV, or 6% of their mean size.", "by_place": {"about": "PBEsol's binding at each unlike place that it relaxed, on the relaxations' mesh, plus the finer meshes' change of the best place's binding. So the other rows can be 0.1 eV off.", "columns": ["x from the core's middle (Å)", "y", "the clean site's volume (% over the crystal's)", "nearest atoms", "binding (eV)"], "rows": [[0.3, 1.8, 8.9, "10 Ru at 2.58–3.05 Å", 2.02], [-1.2, 1.8, 11.2, "11 Ru at 2.58–3.20 Å", 1.89], [3.2, 1.8, 12.0, "13 Ru at 2.62–3.24 Å", 1.48], [-3.5, -0.3, -2.5, "11 Ru at 2.57–2.80 Å", 0.51], [8.3, -10.9, -0.2, "12 Ru at 2.70–2.75 Å", 0.0, "between the dislocations"], [-2.3, -2.5, -5.0, "12 Ru at 2.58–2.86 Å", -0.45]]}, "structures_in_PBEsol": {"about": "Of the main states. Atoms are given in Å from the guest, with z along the line, and at the core y normal to (0001). The crystal's nearest neighbours are 2.66 Å apart. A Löwdin charge depends on its basis, and suits only a comparison of the two places.", "clean_core": {"atoms_unlike_the_crystal's_by_common_neighbour_analysis_in_4.66_ang_of_line": {"fcc": 4, "other": 10}}, "at_the_core": {"ang_from_the_core's_middle": 1.8, "side": "away from the extra half-plane (stretched)", "clean_site's_Voronoi_volume_percent_over_the_crystal's": 8.9, "nearest_atoms": "10 Ru at 2.58–3.05 Å", "ang_off_its_site": 0.19, "host_atoms_that_moved_over_0.3_bonds": 0, "Lowdin_charge_e": -0.3, "moment_added_to_the_cell_muB": 0.0, "atoms": ["Sn 0.00 0.00 0.00", "Ru -0.04 -2.32 -1.11", "Ru 0.01 2.06 1.58", "Ru -1.56 2.08 -0.87", "Ru 1.58 2.09 -0.85", "Ru 1.20 -2.32 1.27", "Ru -1.26 -2.33 1.28", "Ru 1.88 -0.05 2.30", "Ru -1.87 -0.08 2.33", "Ru -1.85 -0.07 -2.41", "Ru 1.85 -0.04 -2.42", "Ru -3.26 0.01 -0.09", "Ru 3.28 0.01 -0.09", "Ru 2.44 -2.24 -1.03", "Ru -2.50 -2.26 -1.02", "Ru 0.01 1.99 -3.11", "Ru -2.95 2.10 1.47", "Ru 2.97 2.12 1.46"]}, "in_the_perfect_crystal": {"nearest_atoms": "12 Ru at 2.71–2.75 Å", "ang_off_its_site": 0.0, "host_atoms_that_moved_over_0.3_bonds": 0, "Lowdin_charge_e": -0.24, "moment_added_to_the_cell_muB": 0.0, "atoms": ["Sn 0.00 0.00 0.00", "Ru 0.00 2.19 1.58", "Ru 0.00 -2.19 1.58", "Ru 1.37 -2.19 -0.80", "Ru 1.37 2.20 -0.80", "Ru -1.38 2.19 -0.80", "Ru -1.38 -2.19 -0.80", "Ru 1.37 0.00 -2.38", "Ru -1.39 0.00 2.37", "Ru -1.37 0.00 -2.38", "Ru 1.39 0.00 2.37", "Ru -2.75 0.00 0.01", "Ru 2.75 0.00 0.01", "Ru 2.69 2.13 1.55", "Ru 2.69 -2.13 1.55", "Ru -2.69 2.13 1.55", "Ru -2.69 -2.13 1.55", "Ru 0.00 2.13 -3.11", "Ru 0.00 -2.13 -3.11"]}}, "run_times": ["PBEsol relaxation of the host alone in the dipole's cell, with a search for lower electronic states, in our DFT code (744 atoms): 293 s on one H200.", "a search of a defect's sites and shapes, with the learned potential PET-MAD, 2 runs (256 to 744 atoms): 86 to 267 s each on 16 vCPUs (AMD EPYC, Intel Xeon).", "PBEsol relaxation of the defect in the dipole's cell, with a search for lower electronic states, in our DFT code, 6 runs (744 atoms): 210 to 238 s each on one H100.", "PBEsol single point of the host alone in the dipole's cell, on a finer mesh, in our DFT code, 2 runs (744 atoms): 91 to 172 s each on one H200.", "PBEsol single point of the defect in the dipole's cell, on a finer mesh, in our DFT code, which lacked memory, which ended unfinished: 663 s on 32 vCPUs (Intel Xeon).", "PBEsol single point of the defect in the dipole's cell, on a finer mesh, in our DFT code (744 atoms): 92 s on one H200.", "r²SCAN single point of the defect in the dipole's cell, with a search for lower electronic states, in our DFT code (744 atoms): 373 s on one H100.", "r²SCAN single point of the host alone in the dipole's cell, with a search for lower electronic states, in our DFT code (744 atoms): 313 s on one H200.", "RPBE single point of the defect in the dipole's cell, with a search for lower electronic states, in our DFT code (744 atoms): 188 s on one H200.", "RPBE single point of the host alone in the dipole's cell, with a search for lower electronic states, in our DFT code (744 atoms): 185 s on one H200.", "PBEsol relaxation of the host alone in the perfect supercell, with a search for lower electronic states, in our DFT code (256 atoms): 671 s on 16 vCPUs (AMD EPYC).", "PBEsol relaxation of the defect in the perfect supercell, with a search for lower electronic states, in our DFT code (256 atoms): 957 s on 16 vCPUs (AMD EPYC).", "PBEsol single point of the host alone in the perfect supercell, on a finer mesh, in our DFT code (256 atoms): 28 s on one H200.", "PBEsol single point of the defect in the perfect supercell, on a finer mesh, in our DFT code (256 atoms): 29 s on one H100.", "r²SCAN single point of the defect in the perfect supercell, with a search for lower electronic states, in our DFT code (256 atoms): 1,258 s on 16 vCPUs (Intel Xeon).", "r²SCAN single point of the host alone in the perfect supercell, with a search for lower electronic states, in our DFT code (256 atoms): 1,040 s on 16 vCPUs (AMD EPYC).", "RPBE single point of the defect in the perfect supercell, with a search for lower electronic states, in our DFT code (256 atoms): 1,019 s on 16 vCPUs (AMD EPYC).", "RPBE single point of the host alone in the perfect supercell, with a search for lower electronic states, in our DFT code (256 atoms): 582 s on 16 vCPUs (AMD EPYC)."]}